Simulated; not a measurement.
{"material": "P2₁3 PtAl(100) on Pnma BaCO₃(101)", "family": "metals on semiconductors and insulators", "design": {"substrate": "BaCO3", "film": "PtAl", "fit": 1}, "method": "One abrupt interface between two stoichiometric slabs in vacuum, at 0 K, with the film strained to the substrate. Indices are on the axes of each space group's standard setting. Each crystal was relaxed beforehand in r²SCAN+rVV10 in VASP. The learned potential PET-MAD ranked its faces and endings, and with D3 chose the arrangement, and but for magnetic metals and some other magnets set the film's thinning and inner displacements and each slab's far face, which DFT holds as they are. r²SCAN+rVV10 in our DFT code (PAW, 480 eV, dipole correction) relaxed up to 6 Å on each side of the interface, and the same atoms of each slab alone, for up to three pairs of endings. The values are those of the pair with the highest work of separation less the cost of its two cuts, which is the potential's less what the bare slabs gain in DFT. Band edges are those of the unstrained bulk crystals in HSE06, plus any spin–orbit shift from r²SCAN in VASP, lined up by the atoms' potentials in each slab's middle, and followed to the interface along any field there.", "check_against_measurements": {"summary": "The barriers were compared with published measurements on 249 pairs, whatever face was measured and with a pair's two barriers related by its measured gap, and were 0.45 eV off for electrons and 0.53 for holes (root mean square), with the largest misses on wide gaps. Their differences between two substrates under one metal beat predicting none, though for electrons only narrowly without the gaps of over 5 eV, but those between two metals on one substrate didn't: they were 0.44 eV off against 0.38, though 70% of those measured at 0.2 eV or more had the right sign. The works were compared with those of 62 pairs, mostly from liquid drops on ceramics or glass and then raised by 28% (the median by which the solid metals' calculated surface energies exceed their liquids' measured surface tensions), and were 0.76 J/m² too high on average, most of all on nitrides, SiC and diamond, and their differences were worse than predicting none (1.04 against 0.54 J/m²). The dipole is unchecked. Where two metals' barriers were calculated to differ by 0.65 eV or more, the measured difference was typically a third of that, so a ranking of metals is the calculation's, and may not hold in real contacts. The 25 electron barriers that were calculated at 0.6 eV or less, with 1.5 eV or more for holes, were 0.5 eV too low on average. About a fifth of the library was added after this comparison: most of its magnets, ordered alloys and semimetals, every crystal of over 24 atoms, and those with Pr, Nd or a noble gas. Eleven electron barriers with those metals, seven of them Cr's, were then 0.77 eV off, or 0.43 without Cr on BN, which was 2.2 eV too low. Three more were stopped unfinished.", "properties": {"electron barrier": {"bar": "missed, with an error in a change of substrate of 0.63 eV, against a bar of 0.40 and 1.31 for predicting no change", "least_change_taken_as_resolved": "0.65 eV"}, "hole barrier": {"bar": "missed, with an error in a change of substrate of 0.80 eV, against a bar of 0.40 and 1.71 for predicting no change", "least_change_taken_as_resolved": "0.8 eV"}}, "failed": {"a barrier's change between two metals on one substrate": "an error of 0.44 eV, against a bar of 0.40 and 0.38 for predicting no change", "work of separation": "an error in a change of 1.04 J/m², against a bar of 0.45 and 0.54 for predicting no change"}}, "known_limit": "Against measurements of liquid metals on crystals with a gap, this method's works of separation did worse than predicting no change. They are those of ideal, clean faces, and can be many times the measured ones, above all on diamond, SiC and nitrides.", "warnings": ["Nothing tests how far the two crystals would react in time, or whether this interface could be grown. Other faces, endings or oxygen contents can give very different values."], "caution": "Some of these results are doubtful; see the notes after them.", "substrate": {"formula": "BaCO3", "space_group": "Pnma", "lattice_lengths_A": [6.271, 5.323, 8.919], "face": "(101)", "cells_in_the_ending": 1, "outer_planes_before_relaxing": "O₂, BaC at 0.3 Å, O₃ at 0.9 Å, BaC at 1.2 Å", "on_the_relaxed_bare_face": "each element's outermost atom lies at a depth of 0.0 Å for O, 0.3 Å for C and 0.4 Å for Ba", "hse06_gap_eV": 6.26, "r2scan_rvv10_gap_without_spin_orbit_coupling_eV": 4.91, "spin_orbit_coupling_included": true, "bare_ionisation_energy_eV": 6.38, "bare_electron_affinity_eV": 0.12}, "film": {"formula": "PtAl", "space_group": "P2_13", "lattice_lengths_A": [4.869, 4.869, 4.869], "face": "(100)", "cells_in_the_ending": 1, "outer_planes_before_relaxing": "PtAl, PtAl at 0.9 Å, PtAl at 2.4 Å", "on_the_relaxed_bare_face": "each element's outermost atom lies at a depth of 0.0 Å for Al and 0.0 Å for Pt", "note": "The lattice lengths are the unstrained crystal's, and the bare levels the strained film's.", "bare_work_function_eV": 4.55}, "fit": "5 cells of PtAl(100) on 2 of BaCO₃(101), with [02-1] along [010], in 116.1 Å² and 260 atoms; the film is strained by +0.1% and −2.2% in the plane and +1.1% along its normal", "values": {"electron_barrier_eV": 2.35, "hole_barrier_eV": 3.92, "work_of_separation_J_per_m2": 0.69, "shortest_distance_across_A": 1.87, "interface_dipole_eV": 2.08}, "standard_errors": {}, "definitions": {"electron_barrier_eV": "The substrate's conduction edge less the Fermi level.", "hole_barrier_eV": "The Fermi level less the substrate's valence edge.", "work_of_separation_J_per_m2": "The energy to part the interface into two relaxed slabs, with the film still strained.", "shortest_distance_across_A": "The shortest distance between an atom of the substrate and one of the film.", "interface_dipole_eV": "How far joining raises the film's levels against the substrate's, from where a common vacuum level puts them."}, "search": ["the learned potential PET-MAD, with D3's dispersion, relaxed 32 placings, and has a work of separation of 0.82 J/m² for this one", "BaCO₃ ends, before relaxing and in one cell of its face, in O₂, BaC at 0.3 Å, O₃ at 0.9 Å, BaC at 1.2 Å", "PtAl ends, before relaxing and in one cell of its face, in PtAl, PtAl at 0.9 Å, PtAl at 2.4 Å", "PtAl is chiral, and the search may have laid it in either hand"], "other_endings": [], "bonding": "shortest distance across 1.87 Å (Al–O, the film's atom first); contacts within 1.17 times their covalent radii and 0.7 Å of both atoms' shortest: Al–O 2.6 per nm² at 1.87–1.94 Å, Pt–Ba 3.4 per nm² at 2.92–4.00 Å, Al–Ba 2.6 per nm² at 3.43–3.86 Å", "structure": {"cell_A": [[10.646, 0.0, 0.0], [0.0, 10.903, 0.0], [0.0, 0.0, 46.08]], "symbols": "O O Ba C O O O Ba C O O C Ba O O O C Ba O O O O Ba C O O O Ba C O O C Ba O O O C Ba O O O O Ba C O O O Ba C O O C Ba O O O C Ba O O O O Ba C O O O Ba C O O C Ba O O O C Ba O O O O Ba C O O O Ba C O O C Ba O O O C Ba O O O O Ba C O O O Ba C O O C Ba O O O C Ba O O O O Ba C O O O Ba C O O C Ba O O O C Ba O O O O Ba C O O O Ba C O O C Ba O O O C Ba O O Pt Al Al Pt Pt Al Al Pt Pt Al Al Pt Pt Al Al Pt Pt Al Al Pt Pt Al Al Pt Pt Al Al Pt Pt Al Al Pt Pt Al Al Pt Pt Al Al Pt Pt Al Al Pt Pt Al Al Pt Pt Al Al Pt Pt Al Al Pt Pt Al Al Pt Pt Al Al Pt Pt Al Al Pt Pt Al Al Pt Pt Al Al Pt Pt Al Al Pt Pt Al Al Pt Pt Al Al Pt Pt Al Al Pt Pt Al Al Pt Pt Al Al Pt", "substrate_atoms": 160, "positions_from_the_learned_potential_A": [[5.11, 10.7, 6.96], [2.86, 10.71, 6.95], [1.32, 2.09, 7.31], [3.98, 0.34, 7.25], [0.21, 4.52, 7.76], [2.44, 4.51, 7.78], [3.98, 1.5, 7.86], [1.33, 8.83, 8.05], [1.33, 5.09, 8.04], [1.33, 6.25, 8.64], [3.99, 8.29, 8.9], [3.99, 9.29, 9.7], [3.99, 5.66, 9.66], [1.33, 2.11, 9.93], [5.1, 9.82, 10.08], [2.87, 9.82, 10.08], [1.33, 3.22, 10.61], [3.99, 1.45, 10.64], [0.21, 3.75, 10.96], [2.45, 3.74, 10.97], [5.11, 7.01, 11.98], [2.87, 7.01, 11.98], [1.33, 9.32, 12.3], [3.99, 7.54, 12.35], [0.21, 0.95, 12.84], [2.45, 0.95, 12.84], [3.99, 8.63, 13.06], [1.33, 5.1, 13.16], [1.33, 1.48, 13.22], [1.33, 2.51, 14.0], [3.99, 4.62, 14.07], [3.99, 5.65, 14.86], [3.99, 2.04, 14.91], [1.33, 9.41, 15.02], [5.11, 6.18, 15.23], [2.87, 6.18, 15.23], [1.33, 10.49, 15.72], [3.99, 8.71, 15.77], [0.21, 0.12, 16.09], [2.45, 0.12, 16.09], [5.11, 3.4, 17.11], [2.87, 3.4, 17.11], [1.33, 5.72, 17.43], [3.99, 3.93, 17.48], [0.21, 8.25, 17.98], [2.45, 8.25, 17.98], [3.99, 5.02, 18.19], [1.33, 1.49, 18.29], [1.33, 8.78, 18.35], [1.33, 9.81, 19.13], [3.99, 1.01, 19.2], [3.99, 2.04, 19.99], [3.99, 9.33, 20.04], [1.33, 5.8, 20.15], [5.11, 2.57, 20.36], [2.87, 2.57, 20.36], [1.33, 6.89, 20.85], [3.99, 5.11, 20.9], [0.24, 7.41, 21.26], [2.45, 7.43, 21.28], [5.09, 10.58, 22.4], [2.85, 10.62, 22.31], [1.33, 2.1, 22.52], [3.96, 0.25, 22.68], [0.2, 4.61, 23.12], [2.44, 4.67, 23.05], [3.96, 1.38, 23.28], [1.39, 8.68, 23.5], [1.34, 5.13, 23.49], [1.33, 6.13, 24.31], [4.16, 8.14, 24.74], [4.03, 9.11, 25.59], [3.94, 5.51, 25.17], [1.23, 1.6, 25.41], [5.11, 9.59, 26.17], [2.89, 9.65, 25.77], [1.24, 2.86, 25.74], [3.86, 1.28, 25.96], [0.11, 3.4, 25.97], [2.33, 3.48, 25.79], [10.43, 10.7, 6.96], [8.18, 10.71, 6.95], [6.65, 2.09, 7.31], [9.31, 0.34, 7.25], [5.54, 4.52, 7.76], [7.76, 4.51, 7.78], [9.31, 1.5, 7.86], [6.65, 8.83, 8.05], [6.65, 5.09, 8.04], [6.65, 6.25, 8.64], [9.31, 8.29, 8.9], [9.31, 9.29, 9.7], [9.31, 5.66, 9.66], [6.65, 2.11, 9.93], [10.43, 9.82, 10.08], [8.2, 9.82, 10.08], [6.65, 3.22, 10.61], [9.31, 1.45, 10.64], [5.54, 3.75, 10.96], [7.77, 3.74, 10.97], [10.44, 7.01, 11.98], [8.19, 7.01, 11.98], [6.65, 9.32, 12.3], [9.31, 7.54, 12.35], [5.53, 0.95, 12.84], [7.77, 0.95, 12.84], [9.31, 8.63, 13.06], [6.65, 5.1, 13.16], [6.65, 1.48, 13.22], [6.65, 2.51, 14.0], [9.31, 4.62, 14.07], [9.31, 5.65, 14.86], [9.31, 2.04, 14.91], [6.65, 9.41, 15.02], [10.44, 6.18, 15.23], [8.19, 6.18, 15.23], [6.65, 10.49, 15.72], [9.31, 8.71, 15.77], [5.53, 0.12, 16.09], [7.77, 0.12, 16.09], [10.44, 3.4, 17.11], [8.19, 3.4, 17.11], [6.65, 5.72, 17.43], [9.31, 3.93, 17.48], [5.53, 8.25, 17.98], [7.77, 8.25, 17.98], [9.31, 5.02, 18.19], [6.65, 1.49, 18.29], [6.65, 8.78, 18.35], [6.65, 9.81, 19.13], [9.31, 1.01, 19.2], [9.31, 2.04, 19.99], [9.31, 9.33, 20.04], [6.65, 5.8, 20.15], [10.44, 2.57, 20.36], [8.19, 2.57, 20.36], [6.65, 6.89, 20.85], [9.31, 5.11, 20.9], [5.54, 7.41, 21.24], [7.76, 7.4, 21.23], [10.43, 10.6, 22.4], [8.18, 10.64, 22.28], [6.63, 2.08, 22.45], [9.3, 0.27, 22.64], [5.55, 4.62, 23.16], [7.77, 4.53, 23.21], [9.29, 1.44, 23.19], [6.65, 8.69, 23.53], [6.67, 5.08, 23.57], [6.66, 6.08, 24.38], [9.33, 8.09, 24.32], [9.11, 8.54, 25.49], [9.36, 5.44, 25.28], [6.65, 1.9, 25.17], [9.61, 7.83, 26.49], [8.42, 9.58, 25.72], [6.54, 2.94, 25.91], [9.23, 1.15, 25.8], [5.41, 3.5, 26.1], [7.61, 3.39, 26.52], [2.12, 3.24, 39.09], [10.26, 3.51, 39.13], [1.04, 1.11, 38.39], [0.63, 5.72, 38.28], [3.04, 1.74, 36.68], [1.34, 3.7, 36.75], [4.13, 3.91, 35.84], [0.29, 1.49, 35.82], [2.15, 3.27, 34.29], [10.24, 3.51, 34.29], [1.09, 1.08, 33.4], [0.65, 5.7, 33.38], [3.08, 1.76, 31.86], [1.36, 3.7, 31.86], [4.11, 3.94, 30.94], [0.29, 1.52, 31.03], [2.08, 3.28, 29.42], [10.2, 3.56, 29.34], [1.1, 1.08, 28.61], [0.69, 5.72, 28.56], [4.25, 7.6, 39.09], [1.74, 7.87, 39.13], [3.17, 5.47, 38.39], [2.76, 10.09, 38.28], [5.17, 6.1, 36.68], [3.46, 8.06, 36.75], [6.26, 8.27, 35.84], [2.42, 5.85, 35.82], [4.28, 7.63, 34.29], [1.73, 7.87, 34.29], [3.23, 5.45, 33.4], [2.8, 10.05, 33.37], [5.21, 6.13, 31.84], [3.5, 8.07, 31.82], [6.24, 8.31, 30.91], [2.41, 5.89, 31.03], [4.21, 7.69, 29.34], [1.67, 7.9, 29.29], [3.19, 5.47, 28.65], [2.77, 10.14, 28.57], [8.51, 5.42, 39.09], [6.0, 5.69, 39.13], [7.43, 3.29, 38.39], [7.02, 7.9, 38.28], [9.43, 3.92, 36.68], [7.72, 5.88, 36.75], [10.51, 6.09, 35.84], [6.68, 3.67, 35.82], [8.54, 5.45, 34.29], [5.99, 5.69, 34.29], [7.47, 3.29, 33.37], [7.05, 7.87, 33.36], [9.45, 3.96, 31.86], [7.76, 5.88, 31.8], [10.49, 6.13, 30.89], [6.68, 3.7, 30.91], [8.51, 5.49, 29.3], [5.95, 5.74, 29.31], [7.54, 3.28, 28.4], [7.03, 7.9, 28.62], [10.64, 9.78, 39.09], [8.13, 10.05, 39.13], [9.56, 7.65, 38.39], [9.15, 1.36, 38.28], [0.91, 8.28, 36.68], [9.85, 10.24, 36.75], [2.0, 10.45, 35.84], [8.8, 8.03, 35.82], [0.02, 9.81, 34.29], [8.11, 10.05, 34.29], [9.6, 7.64, 33.36], [9.17, 1.33, 33.38], [0.95, 8.3, 31.84], [9.87, 10.23, 31.84], [1.99, 10.47, 30.93], [8.82, 8.06, 30.92], [10.6, 9.8, 29.38], [8.01, 10.07, 29.29], [9.63, 7.65, 28.3], [9.21, 1.33, 28.74], [6.38, 1.06, 39.09], [3.87, 1.33, 39.13], [5.3, 9.83, 38.39], [4.89, 3.54, 38.28], [7.3, 10.46, 36.68], [5.59, 1.52, 36.75], [8.39, 1.73, 35.84], [4.55, 10.21, 35.82], [6.41, 1.09, 34.29], [3.86, 1.33, 34.29], [5.34, 9.82, 33.36], [4.93, 3.51, 33.37], [7.32, 10.48, 31.84], [5.62, 1.51, 31.8], [8.32, 1.78, 30.98], [4.57, 10.23, 30.91], [6.34, 1.1, 29.24], [3.83, 1.37, 29.4], [5.32, 9.74, 28.18], [4.88, 3.6, 28.61]], "relaxed_positions_A": [[5.11, 10.7, 6.96], [2.86, 10.71, 6.95], [1.32, 2.09, 7.31], [3.98, 0.34, 7.25], [0.21, 4.52, 7.76], [2.44, 4.51, 7.78], [3.98, 1.5, 7.86], [1.33, 8.83, 8.05], [1.33, 5.09, 8.04], [1.33, 6.25, 8.64], [3.99, 8.29, 8.9], [3.99, 9.29, 9.7], [3.99, 5.66, 9.66], [1.33, 2.11, 9.93], [5.1, 9.82, 10.08], [2.87, 9.82, 10.08], [1.33, 3.22, 10.61], [3.99, 1.45, 10.64], [0.21, 3.75, 10.96], [2.45, 3.74, 10.97], [5.11, 7.01, 11.98], [2.87, 7.01, 11.98], [1.33, 9.32, 12.3], [3.99, 7.54, 12.35], [0.21, 0.95, 12.84], [2.45, 0.95, 12.84], [3.99, 8.63, 13.06], [1.33, 5.1, 13.16], [1.33, 1.48, 13.22], [1.33, 2.51, 14.0], [3.99, 4.62, 14.07], [3.99, 5.65, 14.86], [3.99, 2.04, 14.91], [1.33, 9.41, 15.02], [5.11, 6.18, 15.23], [2.87, 6.18, 15.23], [1.33, 10.49, 15.72], [3.99, 8.71, 15.77], [0.21, 0.12, 16.09], [2.45, 0.12, 16.09], [5.11, 3.4, 17.11], [2.87, 3.4, 17.11], [1.33, 5.72, 17.43], [3.99, 3.93, 17.48], [0.21, 8.25, 17.98], [2.45, 8.25, 17.98], [3.99, 5.02, 18.19], [1.33, 1.49, 18.29], [1.33, 8.78, 18.35], [1.33, 9.81, 19.13], [3.99, 1.01, 19.2], [3.99, 2.04, 19.99], [3.99, 9.33, 20.04], [1.33, 5.8, 20.15], [5.11, 2.57, 20.36], [2.87, 2.57, 20.36], [1.33, 6.89, 20.85], [3.99, 5.11, 20.9], [0.22, 7.42, 21.22], [2.44, 7.42, 21.24], [5.09, 10.59, 22.36], [2.86, 10.63, 22.27], [1.35, 2.13, 22.58], [3.97, 0.26, 22.64], [0.22, 4.65, 23.1], [2.44, 4.74, 22.97], [3.97, 1.39, 23.26], [1.36, 8.7, 23.51], [1.33, 5.2, 23.45], [1.34, 6.17, 24.3], [4.25, 8.18, 24.72], [4.04, 9.15, 25.53], [3.95, 5.52, 25.19], [1.23, 1.45, 25.33], [5.06, 9.63, 26.23], [2.91, 9.72, 25.6], [1.18, 2.75, 25.57], [3.87, 1.32, 25.98], [0.06, 3.28, 25.84], [2.27, 3.41, 25.47], [10.43, 10.7, 6.96], [8.18, 10.71, 6.95], [6.65, 2.09, 7.31], [9.31, 0.34, 7.25], [5.54, 4.52, 7.76], [7.76, 4.51, 7.78], [9.31, 1.5, 7.86], [6.65, 8.83, 8.05], [6.65, 5.09, 8.04], [6.65, 6.25, 8.64], [9.31, 8.29, 8.9], [9.31, 9.29, 9.7], [9.31, 5.66, 9.66], [6.65, 2.11, 9.93], [10.43, 9.82, 10.08], [8.2, 9.82, 10.08], [6.65, 3.22, 10.61], [9.31, 1.45, 10.64], [5.54, 3.75, 10.96], [7.77, 3.74, 10.97], [10.44, 7.01, 11.98], [8.19, 7.01, 11.98], [6.65, 9.32, 12.3], [9.31, 7.54, 12.35], [5.53, 0.95, 12.84], [7.77, 0.95, 12.84], [9.31, 8.63, 13.06], [6.65, 5.1, 13.16], [6.65, 1.48, 13.22], [6.65, 2.51, 14.0], [9.31, 4.62, 14.07], [9.31, 5.65, 14.86], [9.31, 2.04, 14.91], [6.65, 9.41, 15.02], [10.44, 6.18, 15.23], [8.19, 6.18, 15.23], [6.65, 10.49, 15.72], [9.31, 8.71, 15.77], [5.53, 0.12, 16.09], [7.77, 0.12, 16.09], [10.44, 3.4, 17.11], [8.19, 3.4, 17.11], [6.65, 5.72, 17.43], [9.31, 3.93, 17.48], [5.53, 8.25, 17.98], [7.77, 8.25, 17.98], [9.31, 5.02, 18.19], [6.65, 1.49, 18.29], [6.65, 8.78, 18.35], [6.65, 9.81, 19.13], [9.31, 1.01, 19.2], [9.31, 2.04, 19.99], [9.31, 9.33, 20.04], [6.65, 5.8, 20.15], [10.44, 2.57, 20.36], [8.19, 2.57, 20.36], [6.65, 6.89, 20.85], [9.31, 5.11, 20.9], [5.54, 7.42, 21.22], [7.77, 7.41, 21.24], [10.44, 10.64, 22.33], [8.2, 10.65, 22.25], [6.62, 2.08, 22.51], [9.31, 0.3, 22.59], [5.55, 4.67, 23.06], [7.78, 4.52, 23.2], [9.3, 1.45, 23.18], [6.7, 8.69, 23.53], [6.67, 5.11, 23.53], [6.68, 6.1, 24.34], [9.37, 8.04, 24.27], [9.13, 8.49, 25.45], [9.35, 5.39, 25.37], [6.66, 1.77, 25.17], [9.69, 7.86, 26.44], [8.34, 9.47, 25.63], [6.56, 2.87, 25.82], [9.2, 1.03, 25.84], [5.48, 3.52, 25.86], [7.62, 3.31, 26.48], [2.08, 3.25, 39.07], [10.22, 3.51, 39.11], [1.01, 1.11, 38.37], [0.6, 5.73, 38.26], [3.01, 1.74, 36.66], [1.3, 3.7, 36.73], [4.09, 3.92, 35.82], [0.25, 1.5, 35.8], [2.11, 3.27, 34.28], [10.21, 3.51, 34.27], [1.05, 1.08, 33.4], [0.63, 5.71, 33.37], [3.04, 1.74, 31.84], [1.32, 3.69, 31.84], [4.09, 3.93, 30.95], [0.26, 1.51, 31.02], [2.07, 3.25, 29.41], [10.19, 3.54, 29.3], [1.1, 1.04, 28.66], [0.66, 5.7, 28.57], [4.21, 7.61, 39.07], [1.71, 7.87, 39.11], [3.14, 5.47, 38.37], [2.72, 10.09, 38.26], [5.14, 6.1, 36.66], [3.43, 8.06, 36.73], [6.22, 8.28, 35.82], [2.38, 5.86, 35.8], [4.24, 7.64, 34.28], [1.69, 7.87, 34.27], [3.19, 5.45, 33.39], [2.77, 10.05, 33.37], [5.17, 6.11, 31.81], [3.47, 8.05, 31.8], [6.22, 8.28, 30.89], [2.38, 5.88, 30.99], [4.22, 7.64, 29.32], [1.67, 7.88, 29.26], [3.2, 5.41, 28.66], [2.75, 10.1, 28.61], [8.47, 5.43, 39.07], [5.97, 5.69, 39.11], [7.4, 3.29, 38.37], [6.98, 7.91, 38.26], [9.4, 3.92, 36.66], [7.69, 5.88, 36.73], [10.48, 6.1, 35.82], [6.64, 3.68, 35.8], [8.5, 5.46, 34.28], [5.95, 5.69, 34.27], [7.43, 3.28, 33.36], [7.02, 7.88, 33.36], [9.42, 3.94, 31.82], [7.72, 5.87, 31.78], [10.46, 6.11, 30.9], [6.66, 3.69, 30.9], [8.51, 5.45, 29.28], [5.95, 5.71, 29.28], [7.53, 3.23, 28.39], [7.03, 7.85, 28.58], [10.6, 9.79, 39.07], [8.1, 10.05, 39.11], [9.53, 7.65, 38.37], [9.11, 1.37, 38.26], [0.88, 8.28, 36.66], [9.82, 10.24, 36.73], [1.96, 10.46, 35.82], [8.77, 8.04, 35.8], [-0.02, 9.82, 34.28], [8.08, 10.05, 34.27], [9.56, 7.64, 33.35], [9.14, 1.34, 33.38], [0.91, 8.28, 31.81], [9.83, 10.21, 31.82], [1.96, 10.46, 30.96], [8.79, 8.04, 30.91], [10.6, 9.76, 29.39], [7.99, 10.04, 29.27], [9.62, 7.64, 28.3], [9.19, 1.29, 28.75], [6.34, 1.07, 39.07], [3.84, 1.33, 39.11], [5.27, 9.83, 38.37], [4.85, 3.55, 38.26], [7.27, 10.46, 36.66], [5.56, 1.52, 36.73], [8.35, 1.73, 35.82], [4.51, 10.22, 35.8], [6.37, 1.09, 34.28], [3.82, 1.33, 34.27], [5.31, 9.82, 33.35], [4.9, 3.52, 33.37], [7.29, 10.46, 31.81], [5.59, 1.49, 31.78], [8.29, 1.76, 30.99], [4.55, 10.2, 30.9], [6.35, 1.06, 29.25], [3.83, 1.35, 29.41], [5.32, 9.67, 28.15], [4.87, 3.54, 28.61]], "largest_force_eV_per_A": 0.079}, "notes_on_the_results": {"warnings": ["The joined cell has rearranged, moving an atom of O in BaCO₃ by 2.3 Å, and another search could end elsewhere."]}, "run_times": ["structure search with the learned potential PET-MAD and D3 (260 atoms): 707 s on 16 vCPUs (AMD EPYC).", "r²SCAN+rVV10 potentials and edges of a bulk crystal in our DFT code (20 atoms): 6 s on 16 vCPUs (AMD EPYC).", "HSE06 band edges of a bulk crystal in our DFT code (20 atoms): 8 s on 16 vCPUs (AMD EPYC).", "r²SCAN+rVV10 relaxation of a slab in our DFT code, 3 runs (100 to 260 atoms): 91 to 1,157 s each on 16 vCPUs (AMD EPYC, Intel Xeon).", "r²SCAN+rVV10 single point of a slab in our DFT code (260 atoms): 398 s on 60 vCPUs (AMD EPYC).", "r²SCAN+rVV10 single point of a slab in our DFT code, 2 runs (100 to 160 atoms): 147 to 151 s each on 16 vCPUs (AMD EPYC, Intel Xeon)."]}